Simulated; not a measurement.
{"material": "I4₁/amd YSi₂(001) on P-3m1 BaMg₂P₂(10-11)", "family": "metals on semiconductors and insulators", "design": {"substrate": "BaMg2P2", "film": "YSi2", "fit": 1}, "method": "One abrupt interface between two stoichiometric slabs in vacuum, at 0 K, with the film strained to the substrate. Indices are on the axes of each space group's standard setting. Each crystal was relaxed beforehand in r²SCAN+rVV10 in VASP. The learned potential PET-MAD ranked its faces and endings, and with D3 chose the arrangement, and but for magnetic metals and some other magnets set the film's thinning and inner displacements and each slab's far face, which DFT holds as they are. r²SCAN+rVV10 in our DFT code (PAW, 480 eV, dipole correction) relaxed up to 6 Å on each side of the interface, and the same atoms of each slab alone, for up to three pairs of endings. The values are those of the pair with the highest work of separation less the cost of its two cuts, which is the potential's less what the bare slabs gain in DFT. Band edges are those of the unstrained bulk crystals in HSE06, plus any spin–orbit shift from r²SCAN in VASP, lined up by the atoms' potentials in each slab's middle, and followed to the interface along any field there.", "check_against_measurements": {"summary": "The barriers were compared with published measurements on 249 pairs, whatever face was measured and with a pair's two barriers related by its measured gap, and were 0.45 eV off for electrons and 0.53 for holes (root mean square), with the largest misses on wide gaps. Their differences between two substrates under one metal beat predicting none, though for electrons only narrowly without the gaps of over 5 eV, but those between two metals on one substrate didn't: they were 0.44 eV off against 0.38, though 70% of those measured at 0.2 eV or more had the right sign. The works were compared with those of 62 pairs, mostly from liquid drops on ceramics or glass and then raised by 28% (the median by which the solid metals' calculated surface energies exceed their liquids' measured surface tensions), and were 0.76 J/m² too high on average, most of all on nitrides, SiC and diamond, and their differences were worse than predicting none (1.04 against 0.54 J/m²). The dipole is unchecked. Where two metals' barriers were calculated to differ by 0.65 eV or more, the measured difference was typically a third of that, so a ranking of metals is the calculation's, and may not hold in real contacts. The 25 electron barriers that were calculated at 0.6 eV or less, with 1.5 eV or more for holes, were 0.5 eV too low on average. About a fifth of the library was added after this comparison: most of its magnets, ordered alloys and semimetals, every crystal of over 24 atoms, and those with Pr, Nd or a noble gas. Eleven electron barriers with those metals, seven of them Cr's, were then 0.77 eV off, or 0.43 without Cr on BN, which was 2.2 eV too low. Three more were stopped unfinished.", "properties": {"electron barrier": {"bar": "missed, with an error in a change of substrate of 0.63 eV, against a bar of 0.40 and 1.31 for predicting no change", "least_change_taken_as_resolved": "0.65 eV"}, "hole barrier": {"bar": "missed, with an error in a change of substrate of 0.80 eV, against a bar of 0.40 and 1.71 for predicting no change", "least_change_taken_as_resolved": "0.8 eV"}}, "failed": {"a barrier's change between two metals on one substrate": "an error of 0.44 eV, against a bar of 0.40 and 0.38 for predicting no change", "work of separation": "an error in a change of 1.04 J/m², against a bar of 0.45 and 0.54 for predicting no change"}}, "known_limit": "Against measurements of liquid metals on crystals with a gap, this method's works of separation did worse than predicting no change. They are those of ideal, clean faces, and can be many times the measured ones, above all on diamond, SiC and nitrides.", "warnings": ["Nothing tests how far the two crystals would react in time, or whether this interface could be grown. Other faces, endings or oxygen contents can give very different values."], "caution": "Some of these results are doubtful; see the notes after them.", "substrate": {"formula": "BaMg2P2", "space_group": "P-3m1", "lattice_lengths_A": [4.35, 4.35, 7.578], "face": "(10-11)", "cells_in_the_ending": 1, "outer_planes_before_relaxing": "Mg, BaP at 0.9 Å, P at 1.2 Å, Mg at 2.0 Å", "on_the_relaxed_bare_face": "each element's outermost atom lies at a depth of 0.0 Å for Mg, 0.4 Å for P and 0.5 Å for Ba", "hse06_gap_eV": 1.76, "r2scan_rvv10_gap_without_spin_orbit_coupling_eV": 1.44, "spin_orbit_coupling_included": true, "bare_ionisation_energy_eV": 4.0, "bare_electron_affinity_eV": 2.25}, "film": {"formula": "YSi2", "space_group": "I4_1/amd", "lattice_lengths_A": [3.953, 3.953, 14.593], "face": "(001)", "cells_in_the_ending": 1, "outer_planes_before_relaxing": "Si, Y at 1.2 Å, Si at 2.4 Å", "on_the_relaxed_bare_face": "each element's outermost atom lies at a depth of 0.0 Å for Si and 1.1 Å for Y", "note": "The lattice lengths are the unstrained crystal's, and the bare levels the strained film's.", "bare_work_function_eV": 4.59}, "fit": "10 cells of YSi₂(001) on 4 of BaMg₂P₂(10-11), with [2-10] along [1-210], in 147.3 Å² and 260 atoms; the film is strained by −1.6% and −4.2% in the plane and +3.9% along its normal", "values": {"electron_barrier_eV": 0.4, "hole_barrier_eV": 1.35, "work_of_separation_J_per_m2": 0.98, "shortest_distance_across_A": 2.28, "interface_dipole_eV": 1.94}, "standard_errors": {}, "definitions": {"electron_barrier_eV": "The substrate's conduction edge less the Fermi level.", "hole_barrier_eV": "The Fermi level less the substrate's valence edge.", "work_of_separation_J_per_m2": "The energy to part the interface into two relaxed slabs, with the film still strained.", "shortest_distance_across_A": "The shortest distance between an atom of the substrate and one of the film.", "interface_dipole_eV": "How far joining raises the film's levels against the substrate's, from where a common vacuum level puts them."}, "search": ["the learned potential PET-MAD, with D3's dispersion, relaxed 32 placings, and has a work of separation of 0.98 J/m² for this one", "BaMg₂P₂ ends, before relaxing and in one cell of its face, in Mg, BaP at 0.9 Å, P at 1.2 Å, Mg at 2.0 Å", "YSi₂ ends, before relaxing and in one cell of its face, in Si, Y at 1.2 Å, Si at 2.4 Å"], "other_endings": [], "bonding": "shortest distance across 2.28 Å (Si–P, the film's atom first); contacts within 1.17 times their covalent radii and 0.7 Å of both atoms' shortest: Si–P 3.4 per nm² at 2.28–2.49 Å, Si–Mg 5.4 per nm² at 2.56–2.93 Å, Si–Ba 2.7 per nm² at 3.07–3.81 Å, Y–P 1.4 per nm² at 3.08–3.28 Å, Y–Mg 1.4 per nm² at 3.34–3.42 Å, Y–Ba 0.7 per nm² at 4.05 Å", "structure": {"cell_A": [[-8.7, 0.0, 0.0], [0.0, -16.926, 0.0], [0.0, 0.0, 50.4]], "symbols": "Mg P Ba P Mg Mg P Ba P Mg Mg P Ba P Mg Mg P Ba P Mg Mg P Ba P Mg Mg P Ba P Mg Mg P Ba P Mg Mg P Ba P Mg Mg P Ba P Mg Mg P Ba P Mg Mg P Ba P Mg Mg P Ba P Mg Mg P Ba P Mg Mg P Ba P Mg Mg P Ba P Mg Mg P Ba P Mg Mg P Ba P Mg Mg P Ba P Mg Mg P Ba P Mg Mg P Ba P Mg Mg P Ba P Mg Mg P Ba P Mg Mg P Ba P Mg Mg P Ba P Mg Mg P Ba P Mg Mg P Ba P Mg Mg P Ba P Mg Mg P Ba P Mg Si Y Si Si Y Si Si Y Si Si Y Si Si Y Si Si Y Si Si Y Si Si Y Si Si Y Si Si Y Si Si Y Si Si Y Si Si Y Si Si Y Si Si Y Si Si Y Si Si Y Si Si Y Si Si Y Si Si Y Si Si Y Si Si Y Si Si Y Si Si Y Si Si Y Si Si Y Si Si Y Si Si Y Si Si Y Si Si Y Si Si Y Si Si Y Si Si Y Si Si Y Si Si Y Si Si Y Si Si Y Si Si Y Si Si Y Si Si Y Si", "substrate_atoms": 140, "positions_from_the_learned_potential_A": [[-6.52, -5.28, 6.71], [-4.35, -4.05, 7.11], [-6.52, -1.57, 7.22], [-6.52, -7.64, 7.56], [-4.35, -6.47, 8.38], [-4.35, -3.61, 9.7], [-6.53, -2.36, 10.45], [-6.53, -8.39, 10.7], [-4.35, -5.94, 10.91], [-6.52, -4.71, 11.66], [-6.52, -1.92, 13.08], [-4.35, -0.69, 13.87], [-4.35, -6.71, 14.06], [-6.52, -4.27, 14.25], [-4.35, -3.03, 15.03], [-4.35, -0.25, 16.45], [-4.35, -7.47, 17.24], [-6.52, -5.03, 17.43], [-4.35, -2.59, 17.62], [-6.52, -1.35, 18.41], [-4.35, -7.03, 19.83], [-6.52, -5.79, 20.61], [-4.35, -3.35, 20.8], [-6.52, -0.91, 20.99], [-6.52, -8.14, 21.78], [-6.52, -5.36, 23.2], [-4.36, -4.12, 23.95], [-6.53, -1.67, 24.19], [-6.52, -7.71, 24.38], [-4.34, -6.5, 25.04], [-4.36, -3.63, 26.45], [-6.49, -2.43, 27.45], [-6.37, -8.46, 27.64], [-4.29, -5.99, 27.57], [-6.58, -4.86, 27.96], [-2.17, -5.28, 6.71], [-8.7, -4.05, 7.11], [-2.17, -1.57, 7.22], [-2.17, -7.64, 7.56], [-8.7, -6.47, 8.38], [-8.7, -3.61, 9.7], [-2.18, -2.36, 10.45], [-2.18, -8.39, 10.7], [-0.0, -5.94, 10.91], [-2.17, -4.71, 11.66], [-2.17, -1.92, 13.08], [-8.7, -0.69, 13.87], [-0.0, -6.71, 14.06], [-2.17, -4.27, 14.25], [-8.7, -3.03, 15.03], [-0.0, -0.25, 16.45], [-8.7, -7.47, 17.24], [-2.17, -5.03, 17.43], [-0.0, -2.59, 17.62], [-2.17, -1.35, 18.41], [-0.0, -7.03, 19.83], [-2.17, -5.79, 20.61], [-0.0, -3.35, 20.8], [-2.17, -0.91, 20.99], [-2.17, -8.14, 21.78], [-2.17, -5.36, 23.2], [-0.0, -4.12, 23.98], [-2.19, -1.65, 24.11], [-2.17, -7.71, 24.38], [-8.7, -6.5, 25.12], [-0.02, -3.65, 26.5], [-2.21, -2.46, 27.18], [-2.1, -8.51, 27.7], [-0.02, -6.03, 27.68], [-2.17, -4.85, 28.46], [-4.35, -13.74, 6.71], [-2.17, -12.52, 7.11], [-4.35, -10.03, 7.22], [-4.35, -16.11, 7.56], [-2.17, -14.94, 8.38], [-2.17, -12.08, 9.7], [-4.35, -10.83, 10.45], [-4.35, -16.85, 10.7], [-2.18, -14.4, 10.91], [-4.35, -13.17, 11.66], [-4.35, -10.39, 13.08], [-2.17, -9.15, 13.87], [-2.17, -15.17, 14.06], [-4.35, -12.73, 14.25], [-2.17, -11.49, 15.03], [-2.17, -8.71, 16.45], [-2.17, -15.93, 17.24], [-4.35, -13.49, 17.43], [-2.17, -11.05, 17.62], [-4.35, -9.81, 18.41], [-2.17, -15.5, 19.83], [-4.35, -14.26, 20.61], [-2.17, -11.82, 20.8], [-4.35, -9.38, 20.99], [-4.35, -16.6, 21.78], [-4.35, -13.82, 23.2], [-2.17, -12.59, 24.0], [-4.33, -10.12, 24.17], [-4.35, -16.19, 24.4], [-2.18, -14.97, 25.11], [-2.17, -12.13, 26.53], [-4.3, -10.91, 27.41], [-4.38, -16.85, 27.79], [-2.19, -14.45, 27.69], [-4.31, -13.24, 28.62], [-8.7, -13.74, 6.71], [-6.52, -12.52, 7.11], [-8.7, -10.03, 7.22], [-8.7, -16.11, 7.56], [-6.52, -14.94, 8.38], [-6.52, -12.08, 9.7], [-0.0, -10.83, 10.45], [-0.0, -16.85, 10.7], [-6.53, -14.4, 10.91], [-8.7, -13.17, 11.66], [-0.0, -10.39, 13.08], [-6.52, -9.15, 13.87], [-6.52, -15.17, 14.06], [-0.0, -12.73, 14.25], [-6.52, -11.49, 15.03], [-6.52, -8.71, 16.45], [-6.52, -15.93, 17.24], [-0.0, -13.49, 17.43], [-6.52, -11.05, 17.62], [-8.7, -9.81, 18.41], [-6.52, -15.5, 19.83], [-8.7, -14.26, 20.61], [-6.52, -11.82, 20.8], [-0.0, -9.38, 20.99], [-8.7, -16.6, 21.78], [-0.0, -13.82, 23.2], [-6.52, -12.59, 24.0], [-8.7, -10.11, 24.14], [-0.02, -16.18, 24.38], [-6.53, -15.0, 25.02], [-6.46, -12.11, 26.52], [-8.66, -10.89, 27.25], [-0.15, -0.03, 27.69], [-6.55, -14.46, 27.53], [-0.01, -13.31, 28.57], [-8.5, -1.74, 43.69], [-0.67, -16.12, 42.55], [-8.5, -1.73, 41.37], [-1.54, -0.89, 40.08], [-7.62, -0.04, 38.86], [-1.53, -0.89, 37.72], [-0.67, -16.12, 36.36], [-8.47, -1.76, 35.21], [-0.6, -16.16, 34.01], [-7.54, -0.15, 32.71], [-1.44, -0.74, 31.55], [-2.58, -2.31, 29.43], [-1.54, -5.12, 43.69], [-2.41, -2.58, 42.55], [-1.54, -5.12, 41.37], [-3.28, -4.28, 40.08], [-0.66, -3.43, 38.86], [-3.27, -4.27, 37.72], [-2.41, -2.58, 36.36], [-1.55, -5.11, 35.18], [-2.36, -2.54, 33.92], [-0.56, -3.4, 32.65], [-3.17, -4.23, 31.65], [-5.05, -5.59, 29.88], [-5.02, -3.43, 43.69], [-5.89, -0.89, 42.55], [-5.02, -3.42, 41.37], [-6.76, -2.58, 40.08], [-4.14, -1.74, 38.86], [-6.75, -2.58, 37.72], [-5.89, -0.89, 36.36], [-5.0, -3.44, 35.23], [-5.81, -0.96, 34.0], [-4.14, -1.73, 32.54], [-6.29, -2.65, 30.43], [-0.5, -3.23, 30.28], [-8.5, -10.2, 43.69], [-0.67, -7.66, 42.55], [-8.5, -10.2, 41.37], [-1.54, -9.35, 40.08], [-7.62, -8.51, 38.86], [-1.53, -9.35, 37.72], [-0.67, -7.66, 36.36], [-8.53, -10.19, 35.22], [-0.71, -7.63, 33.97], [-7.77, -8.56, 32.64], [-1.79, -9.37, 31.55], [-4.23, -10.61, 29.85], [-3.28, -8.51, 43.69], [-4.15, -5.97, 42.55], [-3.28, -8.5, 41.37], [-5.02, -7.66, 40.08], [-2.4, -6.81, 38.86], [-5.01, -7.66, 37.72], [-4.15, -5.97, 36.36], [-3.32, -8.5, 35.19], [-4.31, -5.93, 33.88], [-2.46, -6.78, 32.72], [-5.17, -7.86, 31.62], [-7.85, -8.8, 30.34], [-6.76, -6.81, 43.69], [-7.63, -4.27, 42.55], [-6.76, -6.81, 41.37], [-8.5, -5.97, 40.08], [-5.88, -5.12, 38.86], [-8.49, -5.97, 37.72], [-7.63, -4.27, 36.36], [-6.78, -6.83, 35.21], [-7.55, -4.3, 33.92], [-6.0, -5.09, 32.29], [-8.49, -6.04, 30.64], [-2.76, -6.77, 30.4], [-1.54, -13.58, 43.69], [-2.41, -11.04, 42.55], [-1.54, -13.58, 41.37], [-3.28, -12.74, 40.08], [-0.66, -11.89, 38.86], [-3.27, -12.74, 37.72], [-2.41, -11.04, 36.36], [-1.51, -13.57, 35.23], [-2.42, -11.02, 34.02], [-0.65, -11.82, 32.71], [-3.23, -12.73, 31.73], [-6.52, -14.5, 29.82], [-5.02, -11.89, 43.69], [-5.89, -9.35, 42.55], [-5.02, -11.89, 41.37], [-6.76, -11.05, 40.08], [-4.14, -10.2, 38.86], [-6.75, -11.04, 37.72], [-5.89, -9.35, 36.36], [-5.02, -11.89, 35.24], [-6.01, -9.41, 33.98], [-4.24, -10.27, 32.75], [-6.72, -11.23, 31.46], [-0.23, -10.78, 29.53], [-3.28, -0.04, 43.69], [-4.15, -14.43, 42.55], [-3.28, -0.04, 41.37], [-5.02, -16.12, 40.08], [-2.4, -15.28, 38.86], [-5.01, -16.12, 37.72], [-4.15, -14.43, 36.36], [-3.25, -0.04, 35.23], [-4.1, -14.41, 34.06], [-2.35, -15.25, 32.79], [-4.85, -16.04, 31.72], [-7.29, -16.79, 30.41], [-6.76, -15.28, 43.69], [-7.63, -12.74, 42.55], [-6.76, -15.27, 41.37], [-8.5, -14.43, 40.08], [-5.88, -13.58, 38.86], [-8.49, -14.43, 37.72], [-7.63, -12.74, 36.36], [-6.74, -15.28, 35.2], [-7.61, -12.71, 34.02], [-5.86, -13.61, 32.77], [-8.53, -14.42, 31.8], [-2.29, -15.01, 30.14]], "relaxed_positions_A": [[-6.52, -5.28, 6.71], [-4.35, -4.05, 7.11], [-6.52, -1.57, 7.22], [-6.52, -7.64, 7.56], [-4.35, -6.47, 8.38], [-4.35, -3.61, 9.7], [-6.53, -2.36, 10.45], [-6.53, -8.39, 10.7], [-4.35, -5.94, 10.91], [-6.52, -4.71, 11.66], [-6.52, -1.92, 13.08], [-4.35, -0.69, 13.87], [-4.35, -6.71, 14.06], [-6.52, -4.27, 14.25], [-4.35, -3.03, 15.03], [-4.35, -0.25, 16.45], [-4.35, -7.47, 17.24], [-6.52, -5.03, 17.43], [-4.35, -2.59, 17.62], [-6.52, -1.35, 18.41], [-4.35, -7.03, 19.83], [-6.52, -5.79, 20.61], [-4.35, -3.35, 20.8], [-6.52, -0.91, 20.99], [-6.52, -8.14, 21.78], [-6.52, -5.36, 23.2], [-4.36, -4.11, 23.95], [-6.53, -1.65, 24.23], [-6.52, -7.71, 24.37], [-4.35, -6.49, 25.06], [-4.39, -3.62, 26.48], [-6.52, -2.42, 27.48], [-6.37, -8.45, 27.7], [-4.32, -5.95, 27.59], [-6.62, -4.84, 28.09], [-2.17, -5.28, 6.71], [-8.7, -4.05, 7.11], [-2.17, -1.57, 7.22], [-2.17, -7.64, 7.56], [-8.7, -6.47, 8.38], [-8.7, -3.61, 9.7], [-2.18, -2.36, 10.45], [-2.18, -8.39, 10.7], [-0.0, -5.94, 10.91], [-2.17, -4.71, 11.66], [-2.17, -1.92, 13.08], [-8.7, -0.69, 13.87], [0.0, -6.71, 14.06], [-2.17, -4.27, 14.25], [-8.7, -3.03, 15.03], [0.0, -0.25, 16.45], [-8.7, -7.47, 17.24], [-2.17, -5.03, 17.43], [0.0, -2.59, 17.62], [-2.17, -1.35, 18.41], [0.0, -7.03, 19.83], [-2.17, -5.79, 20.61], [0.0, -3.35, 20.8], [-2.17, -0.91, 20.99], [-2.17, -8.14, 21.78], [-2.17, -5.36, 23.2], [-0.0, -4.11, 23.98], [-2.19, -1.64, 24.15], [-2.17, -7.7, 24.37], [-8.7, -6.48, 25.15], [-0.02, -3.65, 26.52], [-2.23, -2.43, 27.18], [-2.11, -8.48, 27.73], [-0.03, -6.01, 27.69], [-2.17, -4.86, 28.48], [-4.35, -13.74, 6.71], [-2.17, -12.52, 7.11], [-4.35, -10.03, 7.22], [-4.35, -16.11, 7.56], [-2.17, -14.94, 8.38], [-2.17, -12.08, 9.7], [-4.35, -10.83, 10.45], [-4.35, -16.85, 10.7], [-2.18, -14.4, 10.91], [-4.35, -13.17, 11.66], [-4.35, -10.39, 13.08], [-2.17, -9.15, 13.87], [-2.17, -15.17, 14.06], [-4.35, -12.73, 14.25], [-2.17, -11.49, 15.03], [-2.17, -8.71, 16.45], [-2.17, -15.93, 17.24], [-4.35, -13.49, 17.43], [-2.17, -11.05, 17.62], [-4.35, -9.81, 18.41], [-2.17, -15.5, 19.83], [-4.35, -14.26, 20.61], [-2.17, -11.82, 20.8], [-4.35, -9.38, 20.99], [-4.35, -16.6, 21.78], [-4.35, -13.82, 23.2], [-2.17, -12.59, 23.99], [-4.33, -10.12, 24.21], [-4.35, -16.18, 24.39], [-2.19, -14.96, 25.14], [-2.18, -12.12, 26.54], [-4.3, -10.89, 27.41], [-4.39, -16.82, 27.88], [-2.18, -14.42, 27.71], [-4.28, -13.2, 28.67], [-8.7, -13.74, 6.71], [-6.52, -12.52, 7.11], [-8.7, -10.03, 7.22], [-8.7, -16.11, 7.56], [-6.52, -14.94, 8.38], [-6.52, -12.08, 9.7], [-0.0, -10.83, 10.45], [-0.0, -16.85, 10.7], [-6.53, -14.4, 10.91], [-8.7, -13.17, 11.66], [0.0, -10.39, 13.08], [-6.52, -9.15, 13.87], [-6.52, -15.17, 14.06], [0.0, -12.73, 14.25], [-6.52, -11.49, 15.03], [-6.52, -8.71, 16.45], [-6.52, -15.93, 17.24], [0.0, -13.49, 17.43], [-6.52, -11.05, 17.62], [-8.7, -9.81, 18.41], [-6.52, -15.5, 19.83], [-8.7, -14.26, 20.61], [-6.52, -11.82, 20.8], [0.0, -9.38, 20.99], [-8.7, -16.6, 21.78], [0.0, -13.82, 23.2], [-6.52, -12.58, 23.99], [-8.69, -10.1, 24.15], [-0.01, -16.18, 24.38], [-6.53, -14.98, 25.06], [-6.48, -12.09, 26.54], [-8.68, -10.85, 27.21], [-0.15, 0.01, 27.75], [-6.55, -14.41, 27.58], [-0.02, -13.27, 28.67], [-8.49, -1.74, 43.77], [-0.65, -16.12, 42.64], [-8.48, -1.73, 41.46], [-1.52, -0.89, 40.16], [-7.61, -0.04, 38.94], [-1.52, -0.89, 37.8], [-0.65, -16.12, 36.45], [-8.47, -1.76, 35.26], [-0.56, -16.19, 34.07], [-7.53, -0.18, 32.72], [-1.44, -0.75, 31.59], [-2.53, -2.3, 29.44], [-1.53, -5.12, 43.77], [-2.39, -2.58, 42.64], [-1.52, -5.12, 41.46], [-3.26, -4.28, 40.16], [-0.65, -3.43, 38.94], [-3.26, -4.27, 37.8], [-2.39, -2.58, 36.45], [-1.53, -5.12, 35.22], [-2.31, -2.56, 33.96], [-0.5, -3.34, 32.63], [-3.12, -4.2, 31.7], [-5.0, -5.52, 29.95], [-5.01, -3.43, 43.77], [-5.87, -0.89, 42.64], [-5.0, -3.43, 41.46], [-6.74, -2.58, 40.16], [-4.13, -1.74, 38.94], [-6.74, -2.58, 37.8], [-5.87, -0.89, 36.45], [-4.98, -3.44, 35.26], [-5.82, -0.98, 34.05], [-4.12, -1.75, 32.65], [-6.29, -2.62, 30.54], [-0.49, -3.25, 30.27], [-8.49, -10.2, 43.77], [-0.65, -7.66, 42.64], [-8.48, -10.2, 41.46], [-1.52, -9.35, 40.16], [-7.61, -8.51, 38.94], [-1.52, -9.35, 37.8], [-0.65, -7.66, 36.45], [-8.5, -10.19, 35.25], [-0.68, -7.63, 33.98], [-7.76, -8.61, 32.65], [-1.76, -9.38, 31.57], [-4.23, -10.61, 29.88], [-3.27, -8.51, 43.77], [-4.13, -5.97, 42.64], [-3.26, -8.5, 41.46], [-5.0, -7.66, 40.16], [-2.39, -6.81, 38.94], [-5.0, -7.66, 37.8], [-4.13, -5.97, 36.45], [-3.3, -8.49, 35.23], [-4.24, -5.93, 33.94], [-2.42, -6.76, 32.73], [-5.15, -7.83, 31.69], [-7.88, -8.72, 30.35], [-6.75, -6.81, 43.77], [-7.61, -4.27, 42.64], [-6.74, -6.81, 41.46], [-8.48, -5.97, 40.16], [-5.87, -5.12, 38.94], [-8.48, -5.97, 37.8], [-7.61, -4.27, 36.45], [-6.76, -6.81, 35.24], [-7.55, -4.28, 33.93], [-5.9, -5.06, 32.42], [-8.51, -6.01, 30.96], [-2.81, -6.77, 30.41], [-1.53, -13.58, 43.77], [-2.39, -11.04, 42.64], [-1.52, -13.58, 41.46], [-3.26, -12.74, 40.16], [-0.65, -11.89, 38.94], [-3.26, -12.74, 37.8], [-2.39, -11.04, 36.45], [-1.49, -13.57, 35.28], [-2.4, -11.01, 34.05], [-0.65, -11.85, 32.76], [-3.22, -12.74, 31.81], [-6.47, -14.46, 29.89], [-5.01, -11.89, 43.77], [-5.87, -9.35, 42.64], [-5.0, -11.89, 41.46], [-6.74, -11.05, 40.16], [-4.13, -10.2, 38.94], [-6.74, -11.04, 37.8], [-5.87, -9.35, 36.45], [-5.0, -11.88, 35.31], [-6.0, -9.4, 34.01], [-4.22, -10.25, 32.79], [-6.74, -11.21, 31.45], [-0.16, -10.68, 29.48], [-3.27, -0.04, 43.77], [-4.13, -14.43, 42.64], [-3.26, -0.04, 41.46], [-5.0, -16.12, 40.16], [-2.39, -15.28, 38.94], [-5.0, -16.12, 37.8], [-4.13, -14.43, 36.45], [-3.23, -0.06, 35.28], [-4.09, -14.4, 34.11], [-2.33, -15.27, 32.87], [-4.85, -16.05, 31.83], [-7.22, -16.77, 30.43], [-6.75, -15.28, 43.77], [-7.61, -12.74, 42.64], [-6.74, -15.27, 41.46], [-8.48, -14.43, 40.16], [-5.87, -13.58, 38.94], [-8.48, -14.43, 37.8], [-7.61, -12.74, 36.45], [-6.72, -15.28, 35.26], [-7.58, -12.69, 34.06], [-5.84, -13.58, 32.81], [-8.49, -14.47, 31.9], [-2.26, -15.05, 30.27]], "largest_force_eV_per_A": 0.057}, "notes_on_the_results": {"warnings": ["The joined cell has rearranged, moving an atom of Si in YSi₂ by 1.9 Å, and another search could end elsewhere."]}, "run_times": ["structure search with the learned potential PET-MAD and D3 (260 atoms): 598 s on 16 vCPUs (AMD EPYC).", "r²SCAN+rVV10 potentials and edges of a bulk crystal in our DFT code (5 atoms): 4 s on 16 vCPUs (AMD EPYC).", "HSE06 band edges of a bulk crystal in our DFT code (5 atoms): 8 s on 16 vCPUs (AMD EPYC).", "r²SCAN+rVV10 relaxation of a slab in our DFT code, 3 runs (120 to 260 atoms): 102 to 1,810 s each on 16 vCPUs (AMD EPYC, Intel Xeon).", "r²SCAN+rVV10 single point of a slab in our DFT code, 3 runs (120 to 260 atoms): 60 to 705 s each on 16 vCPUs (AMD EPYC, Intel Xeon)."]}